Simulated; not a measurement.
{"formula": "CaLaIr2Zn", "space_group": "Imm2", "property": "Bader charges", "method": {"name": "r²SCAN, with Bader's analysis of the density", "program": "our DFT code", "known_error": "In our tests on over 100 crystals, our DFT code's and VASP's mean charges of an element differed by 0.01 e in the median, and by about 0.3 e at most, in perchlorates, where our DFT code's match a calculation with all the electrons."}, "notes": ["A Bader charge is not an oxidation state: in a salt it's usually smaller, and in an alloy it also counts how the atoms share the space.", "Our own script averages the atoms' charges, and gives any maximum of the density on a bond between two like atoms of a non-metal or metalloid to those atoms.", "Electrons between the atoms, as in an electride, count as an atom's unless the density has a maximum there.", "The values leave out spin–orbit coupling."], "values": {"mean_charges_e": {"Ca": 1.34, "La": 1.42, "Ir": -1.42, "Zn": 0.06}, "mean_basin_volumes_Å3": {"Ca": 13.3, "La": 21.7, "Ir": 26.8, "Zn": 16.8}}, "structure": {"cell": {"a": 4.188, "b": 5.788, "c": 8.695}, "sites": [["Ca", "2a", 0, 0, 0], ["La", "2a", 0, 0, 0.409], ["Ir", "4d", 0, 0.2722, 0.7037], ["Zn", "2b", 0, 0.5, 0.2128]], "relaxed_in": "r²SCAN", "starting_structure": "a guess, made by putting other elements into another crystal's structure, and relaxing or resizing it with learned potentials"}, "ground_state": {"method": "r²SCAN", "program": "our DFT code", "energy_above_hull_meV_per_atom": 0, "magnetic_order": "none"}, "run_times": {"this_property": ["Our DFT code, r²SCAN single point with Bader charges (5 atoms, 864 k-points): 27 s on 4 vCPUs (AMD EPYC)."]}}